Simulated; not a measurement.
{"property": "energy of slip along a plane", "host": "ZnTe", "host_structure": "zinc-blende", "slip": "slip by 1/2[1 1 0] on (0 0 1)", "series": ["The slip by 1/2[1 1 0] on (0 0 1) in zinc-blende crystals", "Slip in zinc-blende ZnTe"], "definition": "It's the generalised stacking-fault energy: the excess over the perfect crystal, for each unit of area, as the crystal above a plane slips on that below. Its highest value is the unstable fault energy, and isn't a dislocation's Peierls barrier. On the straight path the atoms and the cell relax only along the normal. Its second half mirrors its first. On the free path they also relax sideways, at right angles to the vector. No atom relaxes along the vector, and the plane keeps its smallest cell, so a lower route may exist. Where the plane has unlike gaps between its layers of atoms, the curve is for one of them, which the structure shows.", "method": "r²SCAN, with plane waves and PAW, in a leaning periodic cell of 14 atoms with no vacuum, and one slip plane in its 21 Å. The learned potential PET-MAD mapped 165 shifts, up to 1.5 Å to either side of the straight path. Its lowest route gave the free path's starts. The plane waves faded out smoothly about a cutoff of 360 eV, with Gaussian smearing of 0.05 eV, and energies are taken to zero width. It was relaxed on 6×6×1 k-points, and its energy is on 11×11×1 (generalised). The DFT code's search for lower electronic states ran on each final structure, and included magnetic ones. HSE06, PBEsol and LDA repeated the highest points as single points on r²SCAN's structures, at 300, 300 and 300 eV. The structures were scaled by 0.992 for PBEsol and 0.981 for LDA, which brings the pure host to that functional's own volume. HSE06 took the coarser mesh, and its energies add r²SCAN's change from that to the finer one. There is no spin–orbit coupling, and no vibration or temperature. Neighbours are listed out to 3.23 Å, or to 1.22 times the nearest one's distance if that is more.", "known_errors": "The energy of slip hasn't been checked against measurements. Cells half as long again moved six curves' tops by 0.3% on average. A search on a wider grid, with about four times the points, found no lower unbroken path for any of 20 curves drawn at random.", "geometry_r2SCAN": {"vector_in_the_printed_cells_ang": [0.0, 4.324, 0.0], "its_length_ang": 4.324, "gap_between_the_atomic_planes_ang": 1.529}, "straight_path": {"highest_energy_mJ_per_m2": {"r2SCAN": 1510, "HSE06": 1477, "PBEsol": 1379, "LDA": 1465}, "agreement": "The methods agree on the sign. They span 131, or 9% of their mean size.", "its_share_of_the_vector": 0.5, "steepest_slope_r2SCAN_GPa": 11.91, "curve_r2SCAN": {"share_of_the_vector": [0.062, 0.125, 0.188, 0.25, 0.312, 0.375, 0.438, 0.5], "energy_mJ_per_m2": [31.3, 128, 293, 528, 823, 1141, 1406, 1510], "restoring_stress_GPa": [2.36, 4.81, 7.41, 9.93, 11.69, 11.38, 7.53, 0.0], "expansion_along_the_normal_ang": [0.0, 0.0, 0.0, 0.01, 0.05, 0.11, 0.18, 0.22], "gap_on_the_mesh_eV": [2.23, 2.09, 1.91, 1.69, 1.23, 0.74, 0.15, 0.0], "shortest_distance_across_the_plane_ang": ["Te–Zn 2.65", "Te–Zn 2.68", "Te–Zn 2.72", "Te–Zn 2.79", "Te–Zn 2.90", "Te–Zn 3.04", "Te–Zn 3.23", "Te–Zn 3.41"]}, "at_the_highest_point_r2SCAN": {"on_the_coarser_mesh_mJ_per_m2": 1509, "nearest_inequivalent_atoms": [{"element": "Te", "height_ang": -3.9, "neighbours_ang": "2 Zn at 2.641, 2 Zn at 2.652", "bader_charge_e": -0.59}, {"element": "Zn", "height_ang": -2.37, "neighbours_ang": "2 Te at 2.652, 2 Te at 2.697", "bader_charge_e": 0.6}, {"element": "Te", "height_ang": -0.76, "neighbours_ang": "2 Zn at 2.697", "bader_charge_e": -0.73}, {"element": "Zn", "height_ang": 0.76, "neighbours_ang": "2 Te at 2.730", "bader_charge_e": 0.67}, {"element": "Te", "height_ang": 2.42, "neighbours_ang": "2 Zn at 2.660, 2 Zn at 2.730", "bader_charge_e": -0.54}, {"element": "Zn", "height_ang": 3.97, "neighbours_ang": "2 Te at 2.643, 2 Te at 2.660", "bader_charge_e": 0.58}], "cell_ang": [[4.323, 0.0, 0.0], [0.0, 4.323, 0.0], [-2.162, 0.0, 21.625]], "atoms_ang": ["Zn 2.162 2.162 0.647", "Te 2.162 0.000 2.166", "Zn 0.000 0.000 3.705", "Te 0.000 2.162 5.222", "Zn 2.162 2.162 6.757", "Te 2.162 0.000 8.370", "Zn 0.000 2.162 9.882", "Te 0.000 0.000 11.549", "Zn 2.162 0.000 13.100", "Te 2.162 2.162 14.620", "Zn 0.000 2.162 16.157", "Te 0.000 0.000 17.677", "Zn 2.162 0.000 19.215", "Te 2.162 2.162 20.734"]}}, "free_path": {"highest_energy_mJ_per_m2": {"r2SCAN": 1391, "HSE06": 1358, "PBEsol": 1300, "LDA": 1397}, "agreement": "The methods agree on the sign. They span 97, or 7% of their mean size.", "its_share_of_the_vector": 0.5, "curve_r2SCAN": {"share_of_the_vector": [0.062, 0.125, 0.188, 0.25, 0.312, 0.375, 0.438, 0.5, 0.562, 0.625, 0.688, 0.75, 0.812, 0.875, 0.938], "energy_mJ_per_m2": [31.1, 128, 293, 528, 823, 1128, 1320, 1391, 1320, 1128, 823, 528, 293, 128, 31.1], "restoring_stress_GPa": [2.36, 4.82, 7.41, 9.93, 11.69, 8.96, 5.1, 0.0, -5.1, -8.99, -11.69, -9.93, -7.41, -4.82, -2.36], "expansion_along_the_normal_ang": [0.0, 0.0, 0.0, 0.02, 0.05, 0.18, 0.26, 0.28, 0.26, 0.17, 0.05, 0.02, 0.0, 0.0, 0.0], "move_to_the_side_ang": [-0.01, 0.0, 0.0, 0.0, -0.01, -0.38, -0.6, -0.66, -0.6, -0.38, -0.01, 0.0, 0.0, 0.0, -0.01], "gap_on_the_mesh_eV": [2.29, 2.11, 1.91, 1.64, 1.17, 0.94, 0.69, 0.58, 0.69, 0.94, 1.17, 1.64, 1.91, 2.11, 2.29], "shortest_distance_across_the_plane_ang": ["Te–Zn 2.65", "Te–Zn 2.68", "Te–Zn 2.72", "Te–Zn 2.79", "Te–Zn 2.88", "Te–Zn 2.76", "Te–Zn 2.81", "Te–Zn 2.96", "Te–Zn 2.81", "Te–Zn 2.76", "Te–Zn 2.88", "Te–Zn 2.79", "Te–Zn 2.72", "Te–Zn 2.68", "Te–Zn 2.65"]}, "at_the_highest_point_r2SCAN": {"on_the_coarser_mesh_mJ_per_m2": 1392, "nearest_inequivalent_atoms": [{"element": "Te", "height_ang": -3.91, "neighbours_ang": "1 Zn at 2.622, 2 Zn at 2.646, 1 Zn at 2.667", "bader_charge_e": -0.58}, {"element": "Zn", "height_ang": -2.39, "neighbours_ang": "1 Te at 2.622, 1 Te at 2.667, 2 Te at 2.708", "bader_charge_e": 0.61}, {"element": "Te", "height_ang": -0.8, "neighbours_ang": "2 Zn at 2.708, 2 Zn at 2.965", "bader_charge_e": -0.71}, {"element": "Zn", "height_ang": 0.8, "neighbours_ang": "2 Te at 2.780, 2 Te at 2.965, 1 Zn at 3.306", "bader_charge_e": 0.67}, {"element": "Te", "height_ang": 2.45, "neighbours_ang": "1 Zn at 2.662, 1 Zn at 2.671, 2 Zn at 2.780", "bader_charge_e": -0.58}, {"element": "Zn", "height_ang": 4.01, "neighbours_ang": "2 Te at 2.646, 1 Te at 2.662, 1 Te at 2.671", "bader_charge_e": 0.58}], "cell_ang": [[4.323, 0.0, 0.0], [0.0, 4.323, 0.0], [-1.502, 0.0, 21.676]], "atoms_ang": ["Zn 1.726 2.162 0.614", "Te 1.730 0.000 2.142", "Zn -0.429 0.000 3.673", "Te -0.468 2.162 5.198", "Zn 1.666 2.162 6.720", "Te 2.044 0.000 8.308", "Zn 0.800 2.162 9.911", "Te 0.214 0.000 11.558", "Zn 2.370 0.000 13.120", "Te 2.387 2.162 14.646", "Zn 0.225 2.162 16.174", "Te 0.224 0.000 17.702", "Zn 2.385 0.000 19.232", "Te 2.385 2.162 20.760"]}}, "perfect_crystal_r2SCAN": {"space_group": "F-43m (216)", "unstrained_cell_to_which_the_indices_refer": {"a_ang": 6.114, "b_ang": 6.114, "c_ang": 6.114, "alpha": 90.0, "beta": 90.0, "gamma": 90.0}, "bulk_modulus_at_fixed_shape_and_sites_GPa": 50, "unstrained_gap_eV": 1.8, "atoms": [{"element": "Zn", "neighbours_ang": "4 Te at 2.648", "bader_charge_e": 0.61}, {"element": "Te", "neighbours_ang": "4 Zn at 2.648", "bader_charge_e": -0.61}]}, "run_times": ["r²SCAN relaxation of the perfect crystal, in the DFT code (2 atoms): 9 s on 8 vCPUs (AMD EPYC).", "a search of paths of slip on the learned potential PET-MAD (8 atoms): 38 s on 16 vCPUs (AMD EPYC).", "r²SCAN single points of the perfect crystal, in the DFT code (14 atoms): 92 s on 8 vCPUs (Intel Xeon).", "r²SCAN relaxations and single points along a slip, in the DFT code, 3 runs (14 atoms): 97 to 1,773 s each on 16 vCPUs (Intel Xeon).", "HSE06 single points on r²SCAN's structures, in the DFT code (14 atoms): 265 s on 16 vCPUs (Intel Xeon 6975P-C).", "PBEsol search for the perfect crystal's volume, in the DFT code (2 atoms): 5 s on 8 vCPUs (AMD EPYC).", "PBEsol single points on r²SCAN's structures, in the DFT code (14 atoms): 67 s on 16 vCPUs (Intel Xeon 6975P-C).", "LDA search for the perfect crystal's volume, in the DFT code (2 atoms): 3 s on 8 vCPUs (AMD EPYC).", "LDA single points on r²SCAN's structures, in the DFT code (14 atoms): 70 s on 16 vCPUs (Intel Xeon 6975P-C)."]}